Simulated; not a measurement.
{"formula": "MnRhSi", "space_group": "Ima2", "property": "orbital make-up of the electronic states", "method": {"name": "r²SCAN, with Löwdin's projections of the states", "program": "our DFT code", "known_error": "In our tests on 61 crystals, our DFT code and VASP agreed within 0.05 eV on a centre and 1 point on a share nine times in ten, but another choice of orbitals often changes a share by 10 to 60% of itself, and typically moves a centre by 0.1 eV, or by 0.3 for an early metal's d and 0.7 for a metal's p."}, "notes": ["Our DFT code projects the states on free atoms' orbitals, made orthogonal by Löwdin's method, and our own script averages over energy, so counts and shares are approximate.", "A shell's centre is the mean energy of the middle 80% of its filled states, over all its element's atoms, and its marks are the means around their 10% and 90% points. Its count includes its share of the bonds, so a formally empty shell has one too.", "Energies are from the Fermi level, and states are counted down to −12 eV, or −17 for Si 3p. A shell may have gaps between its marks, so its centre is a mean and needn't be a level. Weight in a distant band can pull a mark far out, and the centre too.", "Densities of states are of both spins, and are converged to about 5%, except beside narrow peaks and in dips. Those at the Fermi level are averaged over about 0.1 eV, so beside a steep edge they take in its tail.", "The rest of the states lies in shells that aren't named, such as most elements' outer s, or in no orbital, as between the atoms. Most metals' empty p shells aren't projected on, so their neighbours' counts and shares take in part of that weight.", "The remaining notes are on the crystal's structure and ground state.", "r²SCAN can give a metal moments that are too large, or that the real one lacks, and can choose the wrong order.", "r²SCAN's large moments on Mn made several metals' volumes over 5% too large in our tests."], "structure": {"cell": {"a": 7.03, "b": 11.013, "c": 6.389}, "sites": [["Mn", "4b", 0.25, 0.009, 0], ["Mn", "4b", 0.25, 0.2122, 0.3803], ["Mn", "4b", 0.25, 0.6955, 0.8912], ["Rh", "4a", 0, 0, 0.3356], ["Rh", "8c", 0.0219, 0.6289, 0.2231], ["Si", "4b", 0.25, 0.0176, 0.5948], ["Si", "8c", 0.0069, 0.6667, 0.5925]], "relaxed_in": "r²SCAN", "starting_structure": "a guess, made by putting other elements into another crystal's structure, and relaxing or resizing it with learned potentials"}, "values": {"filled_shells": {"Mn 3d": {"electrons_per_atom": 5.6, "centre_eV": -3.11, "lower_mark_eV": -5.0, "upper_mark_eV": -1.3}, "Rh 4d": {"electrons_per_atom": 8.4, "centre_eV": -3.37, "lower_mark_eV": -5.8, "upper_mark_eV": -1.4}, "Si 3p": {"electrons_per_atom": 3.0, "centre_eV": -4.24, "lower_mark_eV": -6.5, "upper_mark_eV": -1.1}}, "states_at_the_fermi_level_per_eV_per_atom": 0.29, "mean_states_per_eV_per_atom_in_ranges_from_the_fermi_level": {"−1.5 to 0 eV": 0.52, "−0.3 to 0 eV": 0.33, "0 to 0.3 eV": 0.36, "0 to 1.5 eV": 0.48}, "shares_at_the_fermi_level_percent": {"Rh 4d": 34, "Mn 3d": 32, "Si 3p": 20, "the rest": 14}, "states_at_the_fermi_level_per_eV_per_atom_of_its_element": {"Mn 3d": 0.28, "Rh 4d": 0.3, "Si 3p": 0.17}}, "ground_state": {"method": "r²SCAN", "program": "our DFT code", "energy_above_hull_meV_per_atom": 0, "magnetic_order": "ferromagnetic"}, "notes_on_the_results": {"notes": ["Within 1.5 eV of the Fermi level the density of states, per eV and atom and averaged over about 0.1 eV, is highest (1.14) at the lower end of that range. Within 1.5 eV of the Fermi level it is lowest (0.29) at +0.05 eV."]}, "run_times": {"this_property": ["Our DFT code, r²SCAN single point with density of states (18 atoms, 7×7×7 k-mesh, 12×12×12 k-mesh for the density of states, spin-polarised): 6.6 min on 16 vCPUs (Intel Xeon)."]}}